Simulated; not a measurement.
{"subject": "Diffusion of Pt along the (10-12)[1-210] symmetric tilt boundary of Ru (hcp)", "series": ["Solutes and the host's own atoms diffusing along the (10-12)[1-210] symmetric tilt boundary of Ru (hcp), in which the moving element changes", "Diffusion of Pt along grain boundaries of Ru (hcp), in which the boundary changes", "Diffusion of Pt along the (10-12)[1-210] symmetric tilt boundary of metals, in which the host changes"], "method": "Plane-wave PAW r²SCAN, at a cutoff of 570 eV, with no spin–orbit coupling, zero-point energy, tunnelling or entropy. The periodic cell has 128 sites and one defect, 8.3 Å from its images. Its size is fixed, as are the atoms at its second boundary, 12.7 Å away. The perfect crystal's cell has 96 sites, and meshes that are about as dense. A learned potential proposed the defect's forms and the hops between them, some of several atoms at once, within about 4.5 Å of the boundary. An optimiser of ours then relaxed on r²SCAN's forces the forms that might be lowest, and the forms and saddles of the lowest routes, aiming at 0.03 eV/Å, on 6 k-points and with a Gaussian smearing of 0.25 eV. Those runs had no spin. It passed by those of the host's hops that the potential, corrected by the case's DFT results, put about 0.3 eV or more under their route's top. Hops in which atoms pass from site to site in a ring round the cell were left out. Each relaxed hop was traced from end to end, in steps that move no atom by more than about 1 Å, so a short one may have no points but its ends and its top. No frequencies were calculated. Each energy is a single point on 36 k-points, with a search for lower electronic states, extrapolated from a smearing of 0.15 eV. There the program solves a few k-points and interpolates to the rest, and the search's trials take a coarser mesh. The other methods are such single points on r²SCAN's deciding structures, on 36 k-points, scaled to their own volume of Ru: PBEsol (360 eV, lengths × 0.9954) and RPBE (360 eV, lengths × 1.0116). Lengths, charges and moments are r²SCAN's. A route is a chain of hops that carries Pt on without end, at least partly along the named direction, and its migration barrier is its highest point over that defect's lowest form. A guest and its vacancy or extra atom travel together, within about half the cell's width, so routes on which they part are left out. Each activation energy counts from the lowest state in its own cell, so where the boundary binds the mover it can have a higher one than the crystal and still carry more. An activation energy adds the cost of forming that defect from the lowest state of Pt in the same cell, with the host's atoms taken from or given to the perfect crystal.", "known_errors": "In random cases without a gap, a second search, twice as hard and on another potential, changed the easiest direction's value by 0.03 eV on average (2% of the mean value), and by over 0.1 eV in 4 of 32, and the other direction's by 0.02 eV on average (1% of the mean value), and by over 0.1 eV in 3 of 32. In tests, mostly of metals' grain boundaries, a new search in a cell of about twice the area changed the easiest direction's value by 0.15 eV on average (8% of the mean value), and by over 0.1 eV in 7 of 12, and the other direction's by 0.13 eV on average (6% of the mean value), and by over 0.1 eV in 3 of 11. One ordered boundary or interface at 0 K isn't a real one, which is more disordered and has many routes.", "lab_check": "This sort missed its lab check, of activation energies in metals. Differences between guests in one metal were off by 0.41 eV, or 148% of their measured size. Differences between metals' self-diffusion were off by 0.50 eV, or 54% of their measured size. Most guests' measurements are of the triple product, which includes segregation, and were compared with the route's top over the guest in the perfect crystal. The median of three of our higher-energy boundaries stood for a polycrystal. Each was taken in its easiest direction, though a real polycrystal needs the harder ones too.", "clean_boundary": {"method": "r²SCAN", "crystal": "hcp", "disorientation_deg": 84.59, "energy_J_m2": 0.97, "excess_volume_A": 0.09, "work_of_separation_J_m2": 5.69, "roomiest_hole_radius_A": 1.89, "roomiest_hole_radius_in_the_bulk_A": 1.89, "repeat_in_coincidence_cells": 1, "found_by": "A search of 2,447 trials on interatomic potentials, ranked by the learned PET-MAD, varied the grains' slide, the boundary's number of atoms and its repeat, at the crystal's composition. r²SCAN relaxed the lowest candidates, and this is the lowest of those that ended soundly, or the simplest that ties with it."}, "in_the_perfect_crystal": [{"defect": "Pt on a site", "searched": {"PET-MAD": {"starts": 5, "forms": 1}, "r²SCAN": {"forms": 1}}, "forms": [{"form": "A", "Pt": {"neighbours_A": {"Ru": [2.67, 2.67, 2.67, 2.67, 2.67, 2.67, 2.72, 2.72, 2.72, 2.72, 2.72, 2.72]}, "next_atom_beyond_those_A": 3.78, "Voronoi_volume_A3": 13.9, "from_the_nearest_Ru_site_A": 0.0, "Bader_charge_e": -0.56}, "over_the_lowest_form_eV": {"r²SCAN": 0.0}}], "lowest_form_over_the_lowest_state_of_Pt_here_eV": {"r²SCAN": 0.0, "PBEsol": 0.0, "RPBE": 0.0}}, {"defect": "Pt in place of Ru, with one Ru vacancy", "searched": {"PET-MAD": {"starts": 40, "forms": 8, "paths": 27}, "r²SCAN": {"forms": 4, "paths": 3, "further_tops_looked_at": 2}}, "forms": [{"form": "A", "Pt": {"neighbours_A": {"Ru": [2.66, 2.66, 2.66, 2.66, 2.68, 2.68, 2.7, 2.7, 2.73, 2.74, 2.78]}, "next_atom_beyond_those_A": 3.74, "Voronoi_volume_A3": 14.9, "from_the_nearest_Ru_site_A": 0.04, "Bader_charge_e": -0.57}, "emptiest_Ru_site_before_it_was_emptied": {"neighbours_A": {"Ru": [2.64, 2.64, 2.64, 2.64, 2.64, 2.64, 2.7, 2.7, 2.7, 2.7, 2.7, 2.7]}, "next_atom_beyond_those_A": 3.78, "Voronoi_volume_A3": 13.5}, "nearest_atom_to_that_site_now_A": 2.61, "Pt_to_that_A": 2.67, "over_the_lowest_form_eV": {"r²SCAN": 0.0}}, {"form": "B", "Pt": {"neighbours_A": {"Ru": [2.67, 2.67, 2.67, 2.67, 2.67, 2.67, 2.72, 2.72, 2.72, 2.72, 2.73, 2.73]}, "next_atom_beyond_those_A": 3.77, "Voronoi_volume_A3": 13.9, "from_the_nearest_Ru_site_A": 0.0, "Bader_charge_e": -0.56}, "emptiest_Ru_site_before_it_was_emptied": {"neighbours_A": {"Ru": [2.64, 2.64, 2.64, 2.64, 2.64, 2.64, 2.7, 2.7, 2.7, 2.7, 2.7, 2.7]}, "next_atom_beyond_those_A": 3.78, "Voronoi_volume_A3": 13.5}, "nearest_atom_to_that_site_now_A": 2.61, "Pt_to_that_A": 4.69, "over_the_lowest_form_eV": {"r²SCAN": 0.26}}], "lowest_form_over_the_lowest_state_of_Pt_here_eV": {"r²SCAN": 2.6, "PBEsol": 2.83, "RPBE": 2.44}, "main_hops": [{"hop": 1, "between_forms": ["A", "A"], "atoms_that_move_A": [["Pt", 2.63]], "Pt_at_the_top": {"neighbours_A": {"Ru": [2.44, 2.49, 2.49, 2.58, 2.81, 2.81, 2.82, 2.82]}, "next_atom_beyond_those_A": 3.48, "Voronoi_volume_A3": 17.1, "Bader_charge_e": -0.45}, "top_over_its_two_ends_eV": {"r²SCAN": [2.25, 2.25]}, "top_over_the_lowest_form_eV": {"r²SCAN": 2.25}}, {"hop": 2, "between_forms": ["A", "A"], "atoms_that_move_A": [["Ru", 2.71]], "Ru_at_the_top": {"neighbours_A": {"Ru": [2.36, 2.45, 2.45, 2.79, 2.79, 2.79, 2.79], "Pt": [2.6]}, "next_atom_beyond_those_A": 3.46, "Voronoi_volume_A3": 16.8, "Bader_charge_e": 0.15}, "top_over_its_two_ends_eV": {"r²SCAN": [2.33, 2.33]}, "top_over_the_lowest_form_eV": {"r²SCAN": 2.33}}, {"hop": 3, "between_forms": ["A", "B"], "atoms_that_move_A": [["Ru", 2.67]], "Ru_at_the_top": {"neighbours_A": {"Ru": [2.39, 2.44, 2.44, 2.55, 2.8, 2.8, 2.83, 2.83]}, "next_atom_beyond_those_A": 3.45, "Voronoi_volume_A3": 16.8, "Bader_charge_e": 0.1}, "top_over_its_two_ends_eV": {"r²SCAN": [2.43, 2.17]}, "top_over_the_lowest_form_eV": {"r²SCAN": 2.43}}], "lowest_route_in_any_direction": {"hops_in_a_repeat": 5, "repeat_A": 2.7, "highest_hop": 3, "migration_barrier_eV": {"r²SCAN": 2.43, "PBEsol": 2.51, "RPBE": 2.24}}}, {"defect": "Pt as an interstitial, or on a site beside an interstitial Ru atom", "not_calculated": "The learned potential put this defect's forms, and any routes that it found, over 1 eV above another's."}], "at_the_boundary": [{"defect": "Pt on a site", "searched": {"PET-MAD": {"starts": 22, "forms": 6}, "r²SCAN": {"forms": 3}}, "forms": [{"form": "A", "Pt": {"height_A": 0.0, "neighbours_A": {"Ru": [2.6, 2.72, 2.72, 2.73, 2.73, 2.73, 2.73, 2.91, 2.92, 2.92, 2.92, 2.96, 2.97]}, "next_atom_beyond_those_A": 3.72, "Voronoi_volume_A3": 15.2, "from_the_nearest_Ru_site_A": 0.04, "Bader_charge_e": -0.54}, "over_the_lowest_form_eV": {"r²SCAN": 0.0}}], "lowest_form_over_the_lowest_state_of_Pt_here_eV": {"r²SCAN": 0.0, "PBEsol": 0.0, "RPBE": 0.0}}, {"defect": "Pt in place of Ru, with one Ru vacancy", "searched": {"PET-MAD": {"starts": 122, "forms": 102, "paths": 304}, "r²SCAN": {"forms": 20, "paths": 19, "further_tops_looked_at": 27}}, "forms": [{"form": "A", "Pt": {"height_A": 0.0, "neighbours_A": {"Ru": [2.72, 2.72, 2.78, 2.78, 2.78, 2.78, 2.79, 2.79, 2.79, 2.79, 2.93, 2.93]}, "next_atom_beyond_those_A": 3.67, "Voronoi_volume_A3": 15.8, "from_the_nearest_Ru_site_A": 0.15, "Bader_charge_e": -0.55}, "emptiest_Ru_site_before_it_was_emptied": {"height_A": 0.0, "neighbours_A": {"Ru": [2.53, 2.53, 2.53, 2.53, 2.59, 2.64, 2.64, 2.64, 2.64, 2.7, 2.7]}, "next_atom_beyond_those_A": 3.55, "Voronoi_volume_A3": 12.9}, "nearest_atom_to_that_site_now_A": 2.42, "Pt_to_that_A": 2.44, "over_the_lowest_form_eV": {"r²SCAN": 0.0}}, {"form": "B", "Pt": {"height_A": 0.0, "neighbours_A": {"Ru": [2.6, 2.72, 2.73, 2.73, 2.73, 2.75, 2.75, 2.9, 2.9, 2.9, 2.9, 2.93, 2.93]}, "next_atom_beyond_those_A": 3.73, "Voronoi_volume_A3": 15.1, "from_the_nearest_Ru_site_A": 0.02, "Bader_charge_e": -0.56}, "emptiest_Ru_site_before_it_was_emptied": {"height_A": 0.0, "neighbours_A": {"Ru": [2.53, 2.53, 2.53, 2.53, 2.59, 2.64, 2.64, 2.64, 2.64, 2.7, 2.7]}, "next_atom_beyond_those_A": 3.55, "Voronoi_volume_A3": 12.9}, "nearest_atom_to_that_site_now_A": 2.4, "Pt_to_that_A": 3.72, "over_the_lowest_form_eV": {"r²SCAN": 0.3}}, {"form": "C", "Pt": {"height_A": 0.03, "neighbours_A": {"Ru": [2.62, 2.7, 2.7, 2.7, 2.71, 2.76, 2.87, 2.9, 2.91, 2.95, 2.96, 2.97]}, "next_atom_beyond_those_A": 3.67, "Voronoi_volume_A3": 16.3, "from_the_nearest_Ru_site_A": 0.04, "Bader_charge_e": -0.54}, "emptiest_Ru_site_before_it_was_emptied": {"height_A": 1.31, "neighbours_A": {"Ru": [2.62, 2.64, 2.64, 2.65, 2.65, 2.67, 2.67, 2.7, 2.7, 2.71, 2.71, 2.81]}, "next_atom_beyond_those_A": 3.66, "Voronoi_volume_A3": 13.6}, "nearest_atom_to_that_site_now_A": 2.51, "Pt_to_that_A": 2.65, "over_the_lowest_form_eV": {"r²SCAN": 0.94}}, {"form": "D", "Pt": {"height_A": 0.0, "neighbours_A": {"Ru": [2.6, 2.72, 2.73, 2.76, 2.76, 2.81, 2.88, 2.89, 2.93, 2.94, 2.95, 2.96]}, "next_atom_beyond_those_A": 3.61, "Voronoi_volume_A3": 16.9, "from_the_nearest_Ru_site_A": 0.08, "Bader_charge_e": -0.54}, "emptiest_Ru_site_before_it_was_emptied": {"height_A": 0.0, "neighbours_A": {"Ru": [2.59, 2.67, 2.67, 2.67, 2.67, 2.7, 2.7, 2.93, 2.93, 2.93, 2.93, 2.94, 2.94]}, "next_atom_beyond_those_A": 3.74, "Voronoi_volume_A3": 14.8}, "nearest_atom_to_that_site_now_A": 2.49, "Pt_to_that_A": 2.63, "over_the_lowest_form_eV": {"r²SCAN": 1.16}}, {"form": "E", "Pt": {"height_A": 1.29, "neighbours_A": {"Ru": [2.65, 2.65, 2.66, 2.68, 2.68, 2.69, 2.7, 2.74, 2.75, 2.77, 2.89]}, "next_atom_beyond_those_A": 3.61, "Voronoi_volume_A3": 15.5, "from_the_nearest_Ru_site_A": 0.07, "Bader_charge_e": -0.56}, "emptiest_Ru_site_before_it_was_emptied": {"height_A": 0.0, "neighbours_A": {"Ru": [2.59, 2.67, 2.67, 2.67, 2.67, 2.7, 2.7, 2.93, 2.93, 2.93, 2.93, 2.94, 2.94]}, "next_atom_beyond_those_A": 3.74, "Voronoi_volume_A3": 14.8}, "nearest_atom_to_that_site_now_A": 2.5, "Pt_to_that_A": 2.6, "over_the_lowest_form_eV": {"r²SCAN": 1.26}}, {"form": "F", "Pt": {"height_A": 0.0, "neighbours_A": {"Ru": [2.55, 2.55, 2.55, 2.55, 2.7, 2.7, 2.71, 2.71, 2.71, 2.71]}, "next_atom_beyond_those_A": 3.57, "Voronoi_volume_A3": 15.5, "from_the_nearest_Ru_site_A": 0.08, "Bader_charge_e": -0.53}, "emptiest_Ru_site_before_it_was_emptied": {"height_A": 0.0, "neighbours_A": {"Ru": [2.59, 2.67, 2.67, 2.67, 2.67, 2.7, 2.7, 2.93, 2.93, 2.93, 2.93, 2.94, 2.94]}, "next_atom_beyond_those_A": 3.74, "Voronoi_volume_A3": 14.8}, "nearest_atom_to_that_site_now_A": 2.51, "Pt_to_that_A": 2.51, "over_the_lowest_form_eV": {"r²SCAN": 1.36}}, {"form": "G", "Pt": {"height_A": 0.0, "neighbours_A": {"Ru": [2.57, 2.57, 2.58, 2.58, 2.64, 2.66, 2.66, 2.69, 2.69, 2.7, 2.72]}, "next_atom_beyond_those_A": 3.53, "Voronoi_volume_A3": 13.4, "from_the_nearest_Ru_site_A": 0.02, "Bader_charge_e": -0.6}, "emptiest_Ru_site_before_it_was_emptied": {"height_A": 0.0, "neighbours_A": {"Ru": [2.59, 2.67, 2.67, 2.67, 2.67, 2.7, 2.7, 2.93, 2.93, 2.93, 2.93, 2.94, 2.94]}, "next_atom_beyond_those_A": 3.74, "Voronoi_volume_A3": 14.8}, "nearest_atom_to_that_site_now_A": 2.48, "Pt_to_that_A": 3.75, "over_the_lowest_form_eV": {"r²SCAN": 1.61}}], "lowest_form_over_the_lowest_state_of_Pt_here_eV": {"r²SCAN": 1.23, "PBEsol": 1.4, "RPBE": 1.19}, "main_hops": [{"hop": 1, "between_forms": ["D", "D"], "atoms_that_move_A": [["Pt", 2.56]], "Pt_at_the_top": {"height_A": 0.0, "neighbours_A": {"Ru": [2.6, 2.6, 2.61, 2.61, 2.68, 2.68]}, "next_atom_beyond_those_A": 3.24, "Voronoi_volume_A3": 19.0, "Bader_charge_e": -0.41}, "top_over_its_two_ends_eV": {"r²SCAN": [1.13, 1.13]}, "top_over_the_lowest_form_eV": {"r²SCAN": 2.29}}, {"hop": 2, "between_forms": ["C", "E"], "atoms_that_move_A": [["Pt", 2.58]], "Pt_at_the_top": {"height_A": 0.78, "neighbours_A": {"Ru": [2.51, 2.51, 2.57, 2.59, 2.83, 2.87, 2.9, 3.08]}, "next_atom_beyond_those_A": 3.43, "Voronoi_volume_A3": 18.1, "Bader_charge_e": -0.46}, "top_over_its_two_ends_eV": {"r²SCAN": [1.68, 1.35]}, "top_over_the_lowest_form_eV": {"r²SCAN": 2.61}}, {"hop": 3, "between_forms": ["B", "D"], "atoms_that_move_A": [["Ru", 2.38]], "Ru_at_the_top": {"height_A": 0.0, "neighbours_A": {"Ru": [2.44, 2.44, 2.47, 2.47]}, "next_atom_beyond_those_A": 2.81, "Voronoi_volume_A3": 17.4, "Bader_charge_e": 0.11, "moment_muB": 0.61}, "top_over_its_two_ends_eV": {"r²SCAN": [2.32, 1.46]}, "top_over_the_lowest_form_eV": {"r²SCAN": 2.62}}, {"hop": 4, "between_forms": ["one that isn't listed", "one that isn't listed"], "atoms_that_move_A": [["Ru", 2.51]], "Ru_at_the_top": {"height_A": 0.65, "neighbours_A": {"Ru": [2.4, 2.44, 2.46], "Pt": [2.47]}, "next_atom_beyond_those_A": 2.8, "Voronoi_volume_A3": 16.4, "Bader_charge_e": 0.12}, "top_over_the_lowest_form_eV": {"r²SCAN": 2.83}}, {"hop": 5, "between_forms": ["F", "G"], "atoms_that_move_A": [["Ru", 2.63]], "Ru_at_the_top": {"height_A": 0.0, "neighbours_A": {"Ru": [2.56, 2.57, 2.59, 2.59, 2.67], "Pt": [2.67]}, "next_atom_beyond_those_A": 3.22, "Voronoi_volume_A3": 18.7, "Bader_charge_e": 0.2, "moment_muB": 1.1}, "top_over_its_two_ends_eV": {"r²SCAN": [1.52, 1.27]}, "top_over_the_lowest_form_eV": {"r²SCAN": 2.88}}, {"hop": 6, "between_forms": ["one that isn't listed", "G"], "atoms_that_move_A": [["Ru", 2.37]], "Ru_at_the_top": {"height_A": 0.0, "neighbours_A": {"Ru": [2.45, 2.45, 2.46, 2.47]}, "next_atom_beyond_those_A": 2.82, "Voronoi_volume_A3": 17.5, "Bader_charge_e": 0.12, "moment_muB": 0.69}, "top_over_the_lowest_form_eV": {"r²SCAN": 2.9}}, {"hop": 7, "between_forms": ["one that isn't listed", "one that isn't listed"], "atoms_that_move_A": [["Ru", 2.4]], "Ru_at_the_top": {"height_A": 2.04, "neighbours_A": {"Ru": [2.4, 2.52, 2.54, 2.61, 2.82, 2.99, 3.01], "Pt": [2.52]}, "next_atom_beyond_those_A": 3.14, "Voronoi_volume_A3": 16.8, "Bader_charge_e": 0.11}, "top_over_the_lowest_form_eV": {"r²SCAN": 2.91}}], "lowest_route_along_[1-210]": {"hops_in_a_repeat": 7, "repeat_A": {"[1-210]": 2.7, "[10-1-1]": 0.0}, "highest_hop": 3, "migration_barrier_eV": {"r²SCAN": 2.62, "PBEsol": 2.75, "RPBE": 2.42}}, "lowest_route_along_[10-1-1]": {"hops_in_a_repeat": 15, "repeat_A": {"[1-210]": 0.0, "[10-1-1]": 6.33}, "highest_hop": 7, "migration_barrier_eV": {"r²SCAN": 2.91, "PBEsol": 3.02, "RPBE": 2.68}}}, {"defect": "Pt as an interstitial, or on a site beside an interstitial Ru atom", "not_calculated": "The learned potential put this defect's forms, and any routes that it found, over 1 eV above another's."}], "result": {"in the perfect crystal": {"carried_in_r²SCAN_by": "Pt in place of Ru, with one Ru vacancy", "activation_energy_eV": {"r²SCAN": 5.03, "PBEsol": 5.34, "RPBE": 4.68}}, "along [1-210]": {"carried_in_r²SCAN_by": "Pt in place of Ru, with one Ru vacancy", "activation_energy_eV": {"r²SCAN": 3.85, "PBEsol": 4.15, "RPBE": 3.61}}, "along [10-1-1]": {"carried_in_r²SCAN_by": "Pt in place of Ru, with one Ru vacancy", "activation_energy_eV": {"r²SCAN": 4.14, "PBEsol": 4.42, "RPBE": 3.87}}, "segregation_energy_eV_negative_if_bound": {"r²SCAN": -0.18, "PBEsol": -0.17, "RPBE": -0.17}, "easiest_top_over_the_lowest_state_in_the_perfect_crystal_eV": {"r²SCAN": 3.67, "PBEsol": 3.99, "RPBE": 3.44}, "easiest_direction_less_the_perfect_crystal_eV": {"r²SCAN": -1.17, "PBEsol": -1.19, "RPBE": -1.07}, "agreement": "The methods agree on the sign. In r²SCAN, PBEsol and RPBE the activation energy is lower along the boundary. They span 0.12 eV, or 10% of the largest.", "with_the_segregation_energy_counted": {"about": "That difference plus the segregation energy is the change in the activation energy of the flux of Pt, while it's dilute and in equilibrium with the perfect crystal. A strongly bound one soon fills its sites, and then gains less.", "easiest_direction_less_the_perfect_crystal_eV": {"r²SCAN": -1.36, "PBEsol": -1.35, "RPBE": -1.24}, "agreement": "The methods agree on the sign. In r²SCAN, PBEsol and RPBE that flux has a lower activation energy along the boundary. They span 0.12 eV, or 9% of the largest."}, "log10_rates": {"about": "The common logarithm of (kT/h) exp(−E/kT), per second, with that activation energy as E. The prefactor is assumed, and entropies and correlation are left out, so it may be off by a few powers of ten.", "at_100_C": {"easiest direction": {"r²SCAN": -39.1, "PBEsol": -43.2, "RPBE": -35.9, "spread": 7.3}, "perfect crystal": {"r²SCAN": -55.0, "PBEsol": -59.2, "RPBE": -50.3, "spread": 8.9}}, "at_400_C": {"easiest direction": {"r²SCAN": -15.7, "PBEsol": -17.9, "RPBE": -13.9, "spread": 4.0}, "perfect crystal": {"r²SCAN": -24.5, "PBEsol": -26.8, "RPBE": -21.9, "spread": 4.9}}}}, "structures": {"of": "Pt in place of Ru, with one Ru vacancy, at the boundary, relaxed in r²SCAN", "cell_A": [[5.4082, 6.3328, 0.0], [-5.4082, 6.3328, 0.0], [0.0, 0.0, 25.3881]], "boundary_at_z_A": 12.69, "symbols": "Ru Ru Ru Ru Ru Ru Ru Ru Ru Ru Ru Ru Ru Ru Ru Ru Ru Ru Ru Ru Ru Ru Ru Ru Ru Ru Ru Ru Ru Ru Ru Ru Ru Ru Ru Ru Ru Ru Ru Ru Ru Ru Ru Ru Ru Ru Ru Ru Ru Ru Ru Ru Ru Ru Ru Ru Ru Ru Ru Ru Ru Ru Ru Ru Ru Ru Ru Ru Ru Ru Ru Ru Ru Ru Ru Ru Ru Ru Ru Ru Ru Ru Ru Ru Ru Ru Ru Ru Ru Ru Ru Ru Ru Ru Ru Ru Ru Ru Ru Ru Ru Ru Ru Ru Ru Ru Ru Ru Ru Ru Ru Ru Ru Ru Ru Ru Ru Ru Ru Ru Ru Ru Ru Ru Ru Ru Pt", "lowest_form_A": [[-2.7, 10.18, 0.0], [-2.7, 7.59, 0.0], [-1.35, 12.03, 1.31], [-1.35, 9.3, 1.95], [-1.35, 9.3, 23.44], [-1.35, 12.03, 24.08], [0.0, 3.85, 0.0], [0.0, 1.26, 0.0], [1.35, 5.7, 1.31], [1.35, 2.97, 1.95], [1.35, 2.97, 23.44], [1.35, 5.7, 24.08], [0.0, 10.18, 0.0], [0.0, 7.59, 0.0], [1.35, 12.03, 1.31], [1.35, 9.3, 1.95], [1.35, 9.3, 23.44], [1.35, 12.03, 24.08], [2.7, 10.18, 0.0], [2.7, 7.59, 0.0], [4.06, 12.03, 1.31], [4.06, 9.3, 1.95], [4.06, 9.3, 23.44], [4.06, 12.03, 24.08], [-2.7, 7.3, 2.93], [-2.7, 11.05, 3.46], [-1.35, 9.06, 4.55], [-1.35, 6.48, 5.04], [-2.7, 10.78, 6.11], [-2.7, 8.19, 6.65], [-1.35, 12.51, 7.69], [-1.35, 9.93, 8.22], [-2.7, 7.94, 9.3], [-2.7, 11.68, 9.79], [-1.41, 9.65, 10.83], [-1.37, 7.0, 11.4], [-1.37, 7.0, 13.99], [-1.41, 9.66, 14.56], [-2.7, 11.68, 15.6], [-2.7, 7.94, 16.09], [-1.35, 9.93, 17.17], [-1.35, 12.51, 17.7], [-2.7, 8.19, 18.74], [-2.7, 10.78, 19.27], [-1.35, 6.47, 20.35], [-1.35, 9.06, 20.84], [-2.7, 11.05, 21.93], [-2.7, 7.3, 22.45], [0.0, 0.97, 2.93], [0.0, 4.72, 3.46], [1.35, 2.73, 4.55], [1.35, 0.14, 5.04], [0.0, 4.46, 6.1], [0.0, 1.86, 6.64], [1.35, 6.18, 7.69], [1.35, 3.6, 8.22], [0.01, 1.6, 9.29], [0.0, 5.35, 9.83], [1.41, 3.32, 10.83], [1.37, 0.66, 11.4], [-0.03, 2.49, 12.69], [-0.01, 5.09, 12.69], [1.37, 0.66, 13.99], [1.42, 3.32, 14.56], [0.0, 5.35, 15.56], [0.01, 1.6, 16.1], [1.35, 3.6, 17.17], [1.35, 6.18, 17.7], [0.0, 1.86, 18.75], [0.0, 4.46, 19.29], [1.35, 0.14, 20.35], [1.35, 2.73, 20.84], [0.0, 4.72, 21.93], [0.0, 0.97, 22.46], [0.0, 7.3, 2.93], [0.0, 11.05, 3.46], [1.35, 9.07, 4.54], [1.35, 6.48, 5.04], [-0.0, 10.79, 6.1], [0.0, 8.2, 6.64], [1.35, 12.52, 7.68], [1.35, 9.93, 8.18], [-0.0, 7.93, 9.29], [0.0, 11.68, 9.83], [1.37, 9.7, 10.74], [1.36, 6.99, 11.37], [0.04, 8.82, 12.69], [0.02, 11.42, 12.69], [1.36, 6.99, 14.01], [1.37, 9.7, 14.65], [0.0, 11.68, 15.56], [-0.0, 7.93, 16.1], [1.35, 9.92, 17.21], [1.35, 12.52, 17.7], [0.0, 8.2, 18.75], [-0.0, 10.79, 19.29], [1.35, 6.47, 20.35], [1.35, 9.07, 20.85], [0.0, 11.05, 21.93], [0.0, 7.3, 22.46], [2.7, 7.3, 2.93], [2.7, 11.05, 3.45], [4.06, 9.07, 4.54], [4.06, 6.48, 5.04], [2.7, 10.79, 6.09], [2.7, 8.19, 6.64], [4.06, 12.52, 7.68], [4.06, 9.92, 8.18], [2.71, 7.92, 9.25], [2.7, 11.7, 9.79], [4.04, 9.7, 10.74], [4.06, 6.99, 11.37], [2.71, 8.83, 12.69], [2.71, 11.44, 12.69], [4.06, 6.99, 14.01], [4.04, 9.7, 14.65], [2.71, 11.7, 15.6], [2.71, 7.93, 16.14], [4.06, 9.93, 17.21], [4.06, 12.52, 17.7], [2.71, 8.19, 18.75], [2.7, 10.79, 19.3], [4.06, 6.47, 20.35], [4.06, 9.07, 20.85], [2.7, 11.05, 21.94], [2.7, 7.3, 22.46], [-2.7, 11.26, 12.69]], "top_of_the_easiest_route_A": [[-2.7, 10.18, 0.0], [-2.7, 7.59, 0.0], [-1.35, 12.03, 1.31], [-1.35, 9.3, 1.95], [-1.35, 9.3, 23.44], [-1.35, 12.03, 24.08], [0.0, 3.85, 0.0], [0.0, 1.26, 0.0], [1.35, 5.7, 1.31], [1.35, 2.97, 1.95], [1.35, 2.97, 23.44], [1.35, 5.7, 24.08], [0.0, 10.18, 0.0], [0.0, 7.59, 0.0], [1.35, 12.03, 1.31], [1.35, 9.3, 1.95], [1.35, 9.3, 23.44], [1.35, 12.03, 24.08], [2.7, 10.18, 0.0], [2.7, 7.59, 0.0], [4.06, 12.03, 1.31], [4.06, 9.3, 1.95], [4.06, 9.3, 23.44], [4.06, 12.03, 24.08], [-2.7, 7.3, 2.92], [-2.7, 11.05, 3.44], [-1.35, 9.07, 4.53], [-1.35, 6.48, 5.02], [-2.7, 10.79, 6.07], [-2.7, 8.19, 6.62], [-1.35, 12.52, 7.66], [-1.35, 9.93, 8.15], [-2.7, 7.92, 9.26], [-2.7, 11.71, 9.8], [-1.35, 9.68, 10.73], [-1.32, 6.98, 11.36], [-2.71, 8.78, 12.7], [-1.32, 6.98, 14.03], [-1.35, 9.68, 14.66], [-2.69, 11.71, 15.59], [-2.7, 7.92, 16.13], [-1.35, 9.93, 17.23], [-1.35, 12.52, 17.73], [-2.7, 8.19, 18.77], [-2.7, 10.79, 19.32], [-1.35, 6.48, 20.37], [-1.35, 9.07, 20.86], [-2.7, 11.05, 21.94], [-2.7, 7.3, 22.47], [0.0, 0.97, 2.92], [0.0, 4.72, 3.44], [1.35, 2.73, 4.53], [1.35, 0.15, 5.02], [0.0, 4.46, 6.06], [0.0, 1.86, 6.62], [1.36, 6.18, 7.66], [1.36, 3.59, 8.14], [0.01, 1.59, 9.27], [0.01, 5.36, 9.76], [1.38, 3.33, 10.7], [1.34, 0.66, 11.38], [-0.05, 3.56, 12.69], [1.34, 0.66, 14.01], [1.38, 3.34, 14.69], [0.01, 5.36, 15.63], [0.01, 1.59, 16.11], [1.36, 3.59, 17.25], [1.36, 6.18, 17.73], [0.0, 1.86, 18.77], [0.0, 4.46, 19.32], [1.35, 0.15, 20.37], [1.35, 2.73, 20.86], [0.0, 4.72, 21.95], [0.0, 0.97, 22.46], [0.0, 7.3, 2.92], [0.0, 11.06, 3.44], [1.35, 9.07, 4.52], [1.35, 6.48, 5.02], [0.0, 10.79, 6.08], [0.0, 8.19, 6.62], [1.35, 12.52, 7.66], [1.36, 9.93, 8.16], [-0.0, 7.93, 9.24], [0.0, 11.68, 9.78], [1.35, 9.69, 10.74], [1.33, 7.04, 11.33], [-0.01, 8.84, 12.69], [0.04, 11.43, 12.69], [1.33, 7.04, 14.06], [1.35, 9.69, 14.65], [0.0, 11.68, 15.61], [-0.0, 7.93, 16.15], [1.35, 9.93, 17.23], [1.35, 12.52, 17.72], [0.0, 8.19, 18.77], [0.0, 10.79, 19.31], [1.35, 6.48, 20.37], [1.35, 9.07, 20.86], [0.0, 11.06, 21.95], [0.0, 7.3, 22.47], [2.7, 7.3, 2.92], [2.7, 11.05, 3.44], [4.06, 9.07, 4.53], [4.06, 6.48, 5.02], [2.7, 10.79, 6.07], [2.7, 8.19, 6.62], [4.05, 12.52, 7.66], [4.06, 9.93, 8.12], [2.7, 7.92, 9.25], [2.69, 11.7, 9.8], [4.02, 9.69, 10.66], [4.09, 7.02, 11.37], [2.75, 8.84, 12.69], [2.79, 11.41, 12.69], [4.09, 7.02, 14.02], [4.02, 9.69, 14.73], [2.69, 11.7, 15.59], [2.7, 7.92, 16.14], [4.06, 9.93, 17.26], [4.06, 12.52, 17.73], [2.7, 8.19, 18.77], [2.7, 10.79, 19.32], [4.06, 6.48, 20.37], [4.06, 9.07, 20.86], [2.7, 11.05, 21.94], [2.7, 7.3, 22.47], [-2.83, 11.38, 12.69]]}, "run_times": ["search for forms and paths on the learned potential PET-MAD, 22 runs (95 to 128 atoms): 2 to 2,461 s each on 8 vCPUs (AMD EPYC, Intel Xeon).", "search for forms and paths on the learned potential PET-MAD, 2 runs (127 to 129 atoms): 1,068 to 5,476 s each on 16 vCPUs (AMD EPYC, Intel Xeon).", "force constants on the learned potential PET-MAD, from which DFT's optimiser starts, 19 runs (127 to 128 atoms): 28 to 134 s each on 8 vCPUs (AMD EPYC, Intel Xeon).", "r²SCAN relaxations of forms, paths and saddles in the DFT code, 25 runs (127 to 128 atoms): 14 to 112 s each on one H100.", "r²SCAN single point, with a search for lower electronic states, in the DFT code, 23 runs (95 to 128 atoms): 33 to 78 s each on one H100.", "PBEsol stresses of the perfect crystal, for its lattice, in the DFT code (2 atoms): 13 s on 16 vCPUs (AMD EPYC).", "PBEsol single point, with a search for lower electronic states, in the DFT code, 5 runs (127 to 128 atoms): 22 to 24 s each on one H100.", "RPBE stresses of the perfect crystal, for its lattice, in the DFT code (2 atoms): 13 s on 16 vCPUs (AMD EPYC).", "RPBE single point, with a search for lower electronic states, in the DFT code, 5 runs (127 to 128 atoms): 21 to 30 s each on one H100.", "PBEsol single point, with a search for lower electronic states, in the DFT code (128 atoms): 284 s on 16 vCPUs (AMD EPYC).", "RPBE single point, with a search for lower electronic states, in the DFT code (128 atoms): 331 s on 16 vCPUs (AMD EPYC).", "r²SCAN relaxations of forms, paths and saddles in the DFT code, 7 runs (95 to 96 atoms): 265 to 959 s each on 8 vCPUs (AMD EPYC 9755).", "PBEsol single point, with a search for lower electronic states, in the DFT code, 4 runs (95 to 96 atoms): 238 to 497 s each on 8 vCPUs (AMD EPYC, AMD EPYC 9755).", "RPBE single point, with a search for lower electronic states, in the DFT code, 4 runs (95 to 96 atoms): 251 to 551 s each on 8 vCPUs (AMD EPYC, AMD EPYC 9755)."]}